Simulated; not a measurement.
{"capacitor": "A film of polar (Pca2₁) ZrO₂ (001), 8 cation planes thick, at the polar bulk's lattice, between W(110) electrodes, polarised upwards, with one O moved from the film's outermost layer into the electrode at the top face", "model": "It's a periodic stack at 0 K, which starts as one domain with abrupt, coherent interfaces, though the search may move their outermost anions. One slab of the electrode joins the film's top to the next image's bottom, which shorts the capacitor. The cell's area is 80.0 Å², each plane has 6 of the film's cations, and the electrodes are strained onto it. Unless a change is named, the film starts stoichiometric, with each face ending in half of a plane of O, one for each outermost cation. Polarisation is counted from the cubic fluorite's, with every O kept between its two planes of cations.", "method": "Plane-wave PAW DFT in VASP 6.6.1 at 520 eV, with 2 irreducible k-points, Gaussian smearing of 0.15 eV and no spin. For each face the learned potential PET-MAD proposed structures, from a basin-hopping search of the registry and the outermost atoms' places, at one orientation of the electrode. Where it found several low ones, they were ranked by three DFT steps each, in a film of 6 cation planes whose middle was held as in the bulk. The whole stack's atoms and its third cell vector were then relaxed in r²SCAN+rVV10, with PET-MAD proposing the steps. Every other method is a single point on that structure. In that relaxed stack PET-MAD tried 18 anions to take and 24 places for the atom. After three DFT steps its best starts had 0.00 eV, 0.00 eV and 0.29 eV over the one that was relaxed in r²SCAN+rVV10, as a neutral cell. The defect repeats every 80 Å² (1.3×10¹⁴ cm⁻²), with its nearest image 5.3 Å away. A defect can trade electrons with the electrodes, and a charged one is then a sheet of charge, which can cost more than a dilute one would. No atom enters or leaves the cell. Where atoms took each other's sites, the defect is given where it ended. The emptied site is carried with the cation planes beside it. The bands' shifts are those of the electrostatic potential at the cations. A barrier is the distance from the Fermi level to the film's band edge, extrapolated to its outermost cations along the straight line of the electrostatic potential at its middle's atoms, whose slope is the field. In a polar (001) fluorite that line is fitted with a tail from each face, which falls to 31% a plane, so its field is the one that the middle would have without the faces' distortions. r²SCAN+rVV10's edges are those of a crystal that repeats the film's middle, on a Γ-centred mesh and without spin–orbit coupling. A layer's offset is null where it lacks a fifth or more of the bulk's anions. The outermost layer has the O on both sides of the outermost cations.", "known_errors": "Against measurements of which electrode takes more oxygen from Hf₀.₅Zr₀.₅O₂, three of four pairs are in the right order, which just misses our mark. TiN rightly comes before RuO₂, Mo and Pt, but W wrongly comes after Pt, by 0.3 eV (9%). Faces of nearly the same energy can have very different barriers, and the search can miss a lower one. Between HfO₂, Hf₀.₅Zr₀.₅O₂ and ZrO₂ on one electrode, beyond the usual shift between those films, 30% of the barriers differed by over 0.25 eV (14% of their mean), and the worst by 2.5 eV, which can reverse the change on switching. So such a difference may come from the face that was found, and not from the film or electrode.", "numerical_checks": "The relaxation took 6 DFT points, and left a largest force of 0.032 eV/Å. A single point with spin ended with no moment over 0.05 µB.", "the_film's_bulk": {"lattice": "stress-free", "atoms_in_its_cell": 12, "that_cell's_r²SCAN+rVV10_edges_A": [5.269, 5.059, 5.081], "angles_deg": [90.0, 90.0, 90.0], "gaps_eV": {"r²SCAN+rVV10": 4.39, "PBEsol": 3.83, "LDA": 3.79, "RPBE": 3.93, "TASK": 5.1, "HSE06": 5.53}, "the_polar_phase's_r²SCAN+rVV10_polarisation_across_the_film_uC_per_cm2": 54.3, "its_PBEsol_optical_permittivity": 5.43}, "the_electrodes": {"crystal": "bcc W", "face": "W(110)", "r²SCAN+rVV10_bulk_a_b_c_A": [3.153, 3.153, 3.153], "principal_strains_to_fit_the_film_percent": [2.6, 0.8], "atomic_planes": 5, "atoms_in_its_first_plane": {"W": 11}}, "energy_to_make_it_eV": {"r²SCAN+rVV10": 3.17, "PBEsol": 2.87, "LDA": 2.69, "RPBE": 3.28, "the_methods_agree_in_sign": "yes", "PBEsol_on_a_finer_k-mesh": 3.01}, "without_the_defect": {"outcome": "It stays polar, with 105% of the bulk's polarisation across its middle.", "r²SCAN+rVV10_barriers_at_the_bottom_and_top_eV": {"for_electrons": [1.58, 1.93], "for_holes": [2.83, 2.49]}, "r²SCAN+rVV10_upward_field_MV_per_cm": 1.9}, "r²SCAN+rVV10_surroundings": {"the_emptied_site": {"height_above_the_bottom_cation_plane_A": 18.07, "its_nearest_atoms_before_A": "W 2.02; Zr 2.06; Zr 2.13; O 2.50; O 2.60; O 2.85; O 2.94", "and_after_A": "O 1.96; Zr 2.00; Zr 2.11; W 2.12; O 2.49; O 2.81"}, "the_moved_or_added_atom": {"height_above_the_bottom_cation_plane_A": 21.37, "its_nearest_atoms_A": "W 1.96; W 2.02; W 2.07; W 2.08; W 2.66; W 2.77", "Bader_charge_e": -1.17, "depth_past_the_electrode's_first_plane_of_metal_A": 1.18}, "electrons_that_the_electrode's_own_atoms_gain_at_the_bottom_and_top_by_Bader": [0.0, -0.45], "cation_planes_from_the_bottom": {"height_A": [0.0, 2.51, 5.06, 7.6, 10.14, 12.67, 15.21, 17.66], "cations'_offset_above_their_layer's_anions_A": [null, 0.27, 0.29, 0.29, 0.29, 0.3, 0.3, null], "that_offset_in_the_bulk_A": [0.29, 0.29, 0.29, 0.29, 0.29, 0.29, 0.29, 0.29], "states_at_the_Fermi_level_per_eV_and_cation": [0.092, 0.006, 0.00029, 2.3e-05, 4.4e-05, 0.00069, 0.0079, 0.15], "cations'_mean_Bader_charge_e": [2.46, 2.68, 2.68, 2.68, 2.68, 2.68, 2.67, 2.22], "that_offset_without_the_defect_A": [null, 0.28, 0.3, 0.3, 0.31, 0.31, 0.31, null], "the_defect's_shift_of_the_bands_against_the_Fermi_level_eV": [-0.02, -0.07, -0.11, -0.16, -0.19, -0.22, -0.23, -0.09]}}, "r²SCAN+rVV10_structure": {"formula": "O96Zr48W55", "cell_A": [[5.269, 0.0, 0.0], [0.0, 15.177, 0.0], [1.862, -2.596, 31.8]], "only_these_atoms_are_printed": "those within 4.5 Å of the defect", "the_emptied_site_x_y_z_A": [0.64, 0.63, 18.07], "atoms_x_y_z_A": "Zr 5.08 14.98 15.18; Zr 2.41 2.66 15.28; O 3.69 1.11 15.94; O 1.04 1.31 16.28; O 1.29 14.00 16.49; O 3.85 13.77 16.51; O 3.83 3.70 16.53; O 1.18 3.89 16.59; Zr 5.08 2.38 17.57; Zr 2.60 15.17 17.62; Zr 0.10 7.73 17.66; Zr 0.02 12.86 17.77; O 4.72 5.74 17.82; O 2.09 7.07 17.91; O 3.16 1.87 18.19; O 1.42 11.42 18.58; W 4.88 5.44 19.76; W 2.26 7.43 19.96; W 0.72 0.24 20.16; W 3.13 1.65 20.17; W 4.43 8.69 20.25; W 3.67 14.11 20.26; W 1.56 10.02 20.27; W 1.35 12.76 20.28; W 2.65 4.39 20.34; W 0.27 2.98 20.34; O 0.09 6.46 21.37; W 3.53 6.51 22.36; W 1.20 5.08 22.43; W 4.07 3.66 22.44; W 3.13 9.30 22.45; W 0.80 8.00 22.46; W 0.27 10.69 22.47; W 2.18 7.20 24.59; W 5.05 5.81 24.59; W 4.57 8.58 24.63"}, "run_times": ["r²SCAN+rVV10 relaxation of the film's bulk crystal in VASP (12 atoms): 608 s on 32 vCPUs (AMD EPYC).", "r²SCAN+rVV10, PBEsol, LDA, RPBE, TASK band edges of the film's bulk crystal in VASP (12 atoms): 92 s on 32 vCPUs (AMD EPYC).", "HSE06 band edges of the film's bulk crystal in VASP (12 atoms): 2,387 s on 32 vCPUs (AMD EPYC).", "r²SCAN+rVV10 Berry phases and PBEsol optical permittivity of the film's bulk crystal in VASP (12 atoms): 736 s on 32 vCPUs (AMD EPYC).", "r²SCAN+rVV10 relaxation of an electrode's bulk crystal in VASP (2 atoms): 181 s on 16 vCPUs (AMD EPYC).", "search for an interface's structure with the learned potential PET-MAD, 2 runs (127 atoms): 561 to 892 s each on 32 vCPUs (AMD EPYC, Intel Xeon).", "first relaxation of a capacitor with the learned potential PET-MAD, 8 runs (163 to 199 atoms): 16 to 21 s each on 8 vCPUs (AMD EPYC, Intel Xeon).", "r²SCAN+rVV10 relaxation of a capacitor in VASP, with steps from PET-MAD, 12 runs (163 to 199 atoms): 1,893 to 5,086 s each on 32 vCPUs (AMD EPYC, Intel Xeon).", "search for a defect's site with the learned potential PET-MAD (199 atoms): 354 s on 32 vCPUs (AMD EPYC).", "r²SCAN+rVV10 single point of a capacitor in VASP, with Bader charges by critic2, 2 runs (199 atoms): 1,422 to 2,053 s each on 32 vCPUs (AMD EPYC).", "PBEsol, LDA, RPBE single points of a capacitor in VASP, 2 runs (199 atoms): 1,298 to 1,567 s each on 32 vCPUs (AMD EPYC).", "PBEsol single point of a capacitor in VASP, 2 runs (199 atoms): 1,374 to 1,505 s each on 32 vCPUs (AMD EPYC, Intel Xeon).", "r²SCAN+rVV10 single point of a capacitor with spin in VASP, 2 runs (199 atoms): 2,866 to 2,944 s each on 32 vCPUs (AMD EPYC).", "TASK single point of a capacitor in VASP (199 atoms): 1,784 s on 32 vCPUs (AMD EPYC).", "r²SCAN+rVV10 band edges and Berry phase of a crystal that repeats the film's middle in VASP (12 atoms): 105 s on 32 vCPUs (AMD EPYC)."]}